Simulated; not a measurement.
{"series": "Ordered monolayers: R–COOH → RCOO* + ½ H₂; bare Al(111); 4.15 molecules per nm²", "what_changes": "the tail", "about": "These values are gathered from the members' own records, and the series may have further members that aren't given here. A pair of members is compared in the methods that have both. The methods disagree on it if two put it in opposite orders, each by more than any stated margin, and it's otherwise too close to tell if one is within that margin. Signs are counted likewise. A percentage is null where the mean size is within the margin. Agreement between methods doesn't show that they're right.", "quantities": [{"quantity": "the energy of the equation, per molecule, in eV", "methods_and_checks": ["Plane-wave PAW DFT in VASP 6.6.1, at 0 K with no vibrations. rev-vdW-DF2 relaxed the structures, and r²SCAN+rVV10, optB88-vdW and BEEF-vdW are single points on those. This slab is thin: in single points with six more planes, three layers bound 0.05 to 0.14 eV (3 to 4%) more weakly, and their changes of work function were up to 0.1 eV (8%) more negative. These calculations missed our marks against measured monolayers, as their changes of work function are off by 69 to 87%, mostly too negative, and their energies are unchecked. A second, harder search of 55 random layers found a packing over 0.1 eV lower for 3 of them, by up to 0.3 eV (16%). It moved their changes of work function, which depend strongly on the packing, by about 0.14 eV (12%) on average, and by up to 1.6 eV."], "members": [{"member": "R = ethyl", "rev-vdW-DF2": -1.92, "r²SCAN+rVV10": -1.92, "optB88-vdW": -2.12, "BEEF-vdW": -1.77}, {"member": "R = butyl", "rev-vdW-DF2": -2.03, "r²SCAN+rVV10": -2.02, "optB88-vdW": -2.29, "BEEF-vdW": -1.88}, {"member": "R = pentafluorophenyl", "rev-vdW-DF2": -2.31, "r²SCAN+rVV10": -2.4, "optB88-vdW": -2.66, "BEEF-vdW": -2.14}, {"member": "R = phenyl", "rev-vdW-DF2": -2.14, "r²SCAN+rVV10": -2.16, "optB88-vdW": -2.4, "BEEF-vdW": -1.96}, {"member": "R = benzyl", "rev-vdW-DF2": -2.13, "r²SCAN+rVV10": -2.18, "optB88-vdW": -2.43, "BEEF-vdW": -1.76}, {"member": "R = octyl", "rev-vdW-DF2": -2.38, "r²SCAN+rVV10": -2.35, "optB88-vdW": -2.78, "BEEF-vdW": -2.17}, {"member": "R = 11-hydroxyundecyl", "rev-vdW-DF2": -2.69, "r²SCAN+rVV10": -2.68, "optB88-vdW": -3.22, "BEEF-vdW": -2.41}, {"member": "R = undec-10-enyl", "rev-vdW-DF2": -2.61, "r²SCAN+rVV10": -2.61, "optB88-vdW": -3.1, "BEEF-vdW": -2.33}, {"member": "R = undecyl", "rev-vdW-DF2": -2.62, "r²SCAN+rVV10": -2.61, "optB88-vdW": -3.12, "BEEF-vdW": -2.34}, {"member": "R = 12,12,12-trifluorododecyl", "rev-vdW-DF2": -2.76, "r²SCAN+rVV10": -2.78, "optB88-vdW": -3.33, "BEEF-vdW": -2.5}, {"member": "R = biphenyl-4-yl", "rev-vdW-DF2": -2.45, "r²SCAN+rVV10": -2.46, "optB88-vdW": -2.84, "BEEF-vdW": -2.19}, {"member": "R = dodecyl", "rev-vdW-DF2": -2.72, "r²SCAN+rVV10": -2.72, "optB88-vdW": -3.26, "BEEF-vdW": -2.41}, {"member": "R = octadecyl", "rev-vdW-DF2": -3.26, "r²SCAN+rVV10": -3.26, "optB88-vdW": -4.03, "BEEF-vdW": -2.84}], "agreement": {"margin": 0.1, "all methods": {"on_each_member's_sign": {"agree": 13, "disagree": 0}, "on_each_pair's_order": {"agree": 62, "disagree": 1, "too_close_to_tell": 15}}, "r²SCAN+rVV10 against rev-vdW-DF2": {"on_each_member's_sign": {"agree": 13, "disagree": 0}, "on_each_pair's_order": {"agree": 65, "disagree": 0, "too_close_to_tell": 13}, "mean_difference": -0.01, "mean_absolute_difference_as_percent_of_the_mean_size": 0.8, "mean_absolute_difference_in_changes_between_members_as_percent_of_their_mean_size": 7.6}, "optB88-vdW against rev-vdW-DF2": {"on_each_member's_sign": {"agree": 13, "disagree": 0}, "on_each_pair's_order": {"agree": 67, "disagree": 0, "too_close_to_tell": 11}, "mean_difference": -0.428, "mean_absolute_difference_as_percent_of_the_mean_size": 17.4, "mean_absolute_difference_in_changes_between_members_as_percent_of_their_mean_size": 43.4}, "BEEF-vdW against rev-vdW-DF2": {"on_each_member's_sign": {"agree": 13, "disagree": 0}, "on_each_pair's_order": {"agree": 63, "disagree": 0, "too_close_to_tell": 15}, "mean_difference": 0.255, "mean_absolute_difference_as_percent_of_the_mean_size": 10.4, "mean_absolute_difference_in_changes_between_members_as_percent_of_their_mean_size": 22.6}}}, {"quantity": "the change of work function, in eV", "methods_and_checks": ["Plane-wave PAW DFT in VASP 6.6.1, at 0 K with no vibrations. rev-vdW-DF2 relaxed the structures, and r²SCAN+rVV10, optB88-vdW and BEEF-vdW are single points on those. This slab is thin: in single points with six more planes, three layers bound 0.05 to 0.14 eV (3 to 4%) more weakly, and their changes of work function were up to 0.1 eV (8%) more negative. These calculations missed our marks against measured monolayers, as their changes of work function are off by 69 to 87%, mostly too negative, and their energies are unchecked. A second, harder search of 55 random layers found a packing over 0.1 eV lower for 3 of them, by up to 0.3 eV (16%). It moved their changes of work function, which depend strongly on the packing, by about 0.14 eV (12%) on average, and by up to 1.6 eV."], "members": [{"member": "R = ethyl", "rev-vdW-DF2": -1.62, "r²SCAN+rVV10": -1.78, "optB88-vdW": -1.58, "BEEF-vdW": -1.54}, {"member": "R = butyl", "rev-vdW-DF2": -1.63, "r²SCAN+rVV10": -1.77, "optB88-vdW": -1.59, "BEEF-vdW": -1.56}, {"member": "R = pentafluorophenyl", "rev-vdW-DF2": 0.23, "r²SCAN+rVV10": 0.01, "optB88-vdW": 0.32, "BEEF-vdW": 0.33}, {"member": "R = phenyl", "rev-vdW-DF2": -1.55, "r²SCAN+rVV10": -1.74, "optB88-vdW": -1.49, "BEEF-vdW": -1.51}, {"member": "R = benzyl", "rev-vdW-DF2": -1.24, "r²SCAN+rVV10": -1.37, "optB88-vdW": -1.2, "BEEF-vdW": -1.17}, {"member": "R = octyl", "rev-vdW-DF2": -1.65, "r²SCAN+rVV10": -1.79, "optB88-vdW": -1.61, "BEEF-vdW": -1.58}, {"member": "R = 11-hydroxyundecyl", "rev-vdW-DF2": -2.27, "r²SCAN+rVV10": -2.42, "optB88-vdW": -2.22, "BEEF-vdW": -2.17}, {"member": "R = undec-10-enyl", "rev-vdW-DF2": -1.28, "r²SCAN+rVV10": -1.41, "optB88-vdW": -1.24, "BEEF-vdW": -1.2}, {"member": "R = undecyl", "rev-vdW-DF2": -1.45, "r²SCAN+rVV10": -1.59, "optB88-vdW": -1.41, "BEEF-vdW": -1.37}, {"member": "R = 12,12,12-trifluorododecyl", "rev-vdW-DF2": -0.27, "r²SCAN+rVV10": -0.4, "optB88-vdW": -0.22, "BEEF-vdW": -0.18}, {"member": "R = biphenyl-4-yl", "rev-vdW-DF2": -1.44, "r²SCAN+rVV10": -1.64, "optB88-vdW": -1.38, "BEEF-vdW": -1.4}, {"member": "R = dodecyl", "rev-vdW-DF2": -1.57, "r²SCAN+rVV10": -1.72, "optB88-vdW": -1.53, "BEEF-vdW": -1.5}, {"member": "R = octadecyl", "rev-vdW-DF2": -1.58, "r²SCAN+rVV10": -1.73, "optB88-vdW": -1.53, "BEEF-vdW": -1.5}], "agreement": {"margin": 0.3, "all methods": {"on_each_member's_sign": {"agree": 11, "disagree": 0, "too_close_to_tell": 2}, "on_each_pair's_order": {"agree": 41, "disagree": 0, "too_close_to_tell": 37}}, "r²SCAN+rVV10 against rev-vdW-DF2": {"on_each_member's_sign": {"agree": 11, "disagree": 0, "too_close_to_tell": 2}, "on_each_pair's_order": {"agree": 42, "disagree": 0, "too_close_to_tell": 36}, "mean_difference": -0.156, "mean_absolute_difference_as_percent_of_the_mean_size": 11.4, "mean_absolute_difference_in_changes_between_members_as_percent_of_their_mean_size": 4.9}, "optB88-vdW against rev-vdW-DF2": {"on_each_member's_sign": {"agree": 11, "disagree": 0, "too_close_to_tell": 2}, "on_each_pair's_order": {"agree": 41, "disagree": 0, "too_close_to_tell": 37}, "mean_difference": 0.0492, "mean_absolute_difference_as_percent_of_the_mean_size": 3.6, "mean_absolute_difference_in_changes_between_members_as_percent_of_their_mean_size": 2.2}, "BEEF-vdW against rev-vdW-DF2": {"on_each_member's_sign": {"agree": 11, "disagree": 0, "too_close_to_tell": 2}, "on_each_pair's_order": {"agree": 42, "disagree": 0, "too_close_to_tell": 36}, "mean_difference": 0.0746, "mean_absolute_difference_as_percent_of_the_mean_size": 5.5, "mean_absolute_difference_in_changes_between_members_as_percent_of_their_mean_size": 3.2}}}]}